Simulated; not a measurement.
{"series": "Core-level shifts of Be in zinc-blende AlAs", "what_changes": "its site, its partner and the charge", "about": "These values are gathered from the members' own records, and the series may have further members that aren't given here. A pair of members is compared in the methods that have both. The methods disagree on it if two put it in opposite orders, each by more than any stated margin, and it's otherwise too close to tell if one is within that margin. Signs are counted likewise. A percentage is null where the mean size is within the margin. Agreement between methods doesn't show that they're right.", "quantities": [{"quantity": "its Be 1s shift, against the line of Be_Al(-1) in the same crystal, in eV", "methods_and_checks": ["Each is a ΔSCF shift in VASP, with a whole core hole, on r²SCAN's structure in a cell of 216 sites, and is positive for a higher binding energy. A small v is a vacancy. This method missed its lab check: r²SCAN's shifts of hosts' atoms were a mean 56% off those measured for the same bonds at surfaces, at interfaces and in films, mostly too large at charged defects and too small at neutral ones, and its shifts of guests were 89% off. That of Si–H in silicon had the wrong sign, and no metal's line was checked. For Be 1s, r²SCAN's initial-state shifts are rough, and so are its screening parts. The whole shifts aren't affected. With one k-point, atoms that should be alike beside a deep defect in silicon can differ in their places and shifts, and the most shifted of them is the one given. This host has shown the same error."], "members": [{"member": "Be_Al–H_i(0)", "note": "The Be has 3 As at 2.23 Å. With the hole in the reference the far atoms feel only part of the charge that they do of a hole in the perfect crystal (73% in r²SCAN). So some charge may have fallen towards that hole, or another final state may lie close by, and this shift is less sure.", "r²SCAN": 0.78, "HSE06": 0.81, "PBEsol": 0.72}, {"member": "Be_Al–O_As(0)", "note": "The Be has 3 As at 2.21 Å.", "r²SCAN": 0.79, "HSE06": 0.82, "PBEsol": 0.74}, {"member": "Be_Al–Si_Al(0)", "note": "The Be has 4 As at 2.29 to 2.35 Å. With the hole in the reference the far atoms feel only part of the charge that they do of a hole in the perfect crystal (73% in r²SCAN). So some charge may have fallen towards that hole, or another final state may lie close by, and this shift is less sure.", "r²SCAN": 0.37, "HSE06": 0.37, "PBEsol": 0.35}, {"member": "Be_Al–Te_As(0)", "note": "The Be has 3 As at 2.27 Å and 1 Te at 2.54 Å. With the hole in the reference the far atoms feel only part of the charge that they do of a hole in the perfect crystal (73% in r²SCAN). So some charge may have fallen towards that hole, or another final state may lie close by, and this shift is less sure.", "r²SCAN": 0.57, "HSE06": 0.58, "PBEsol": 0.53}, {"member": "Be_Al–v_As(+2)", "note": "The Be has 3 As at 2.21 Å. With the hole in the reference the far atoms feel only part of the charge that they do of a hole in the perfect crystal (73% in r²SCAN). So some charge may have fallen towards that hole, or another final state may lie close by, and this shift is less sure.", "r²SCAN": 1.36, "HSE06": 1.39, "PBEsol": 1.29}, {"member": "Be_Al–v_As(0)", "note": "The Be has 3 As at 2.21 to 2.22 Å. With the hole in the reference the far atoms feel only part of the charge that they do of a hole in the perfect crystal (73% in r²SCAN). So some charge may have fallen towards that hole, or another final state may lie close by, and this shift is less sure.", "r²SCAN": 0.82, "HSE06": 0.85, "PBEsol": 0.77}], "agreement": {"margin": 0.1, "all methods": {"on_each_member's_sign": {"agree": 6, "disagree": 0}, "on_each_pair's_order": {"agree": 12, "disagree": 0, "too_close_to_tell": 3}}, "HSE06 against r²SCAN": {"on_each_member's_sign": {"agree": 6, "disagree": 0}, "on_each_pair's_order": {"agree": 12, "disagree": 0, "too_close_to_tell": 3}, "mean_difference": 0.0217, "mean_absolute_difference_as_percent_of_the_mean_size": 2.8, "mean_absolute_difference_in_changes_between_members_as_percent_of_their_mean_size": 3.7}, "PBEsol against r²SCAN": {"on_each_member's_sign": {"agree": 6, "disagree": 0}, "on_each_pair's_order": {"agree": 12, "disagree": 0, "too_close_to_tell": 3}, "mean_difference": -0.0483, "mean_absolute_difference_as_percent_of_the_mean_size": 6.2, "mean_absolute_difference_in_changes_between_members_as_percent_of_their_mean_size": 5.4}}}]}